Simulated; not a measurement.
{"formula": "Y6AgSe4", "space_group": "Cmcm", "property": "orbital make-up of the electronic states", "method": {"name": "r²SCAN+rVV10, with Löwdin's projections of the states", "program": "our DFT code", "known_error": "In our tests on 61 crystals, our DFT code and VASP agreed within 0.05 eV on a centre and 1 point on a share nine times in ten, but another choice of orbitals often changes a share by 10 to 60% of itself, and typically moves a centre by 0.1 eV, or by 0.3 for an early metal's d and 0.7 for a metal's p."}, "notes": ["Our DFT code projects the states on free atoms' orbitals, made orthogonal by Löwdin's method, and our own script averages over energy, so counts and shares are approximate.", "A shell's centre is the mean energy of the middle 80% of its filled states, over all its element's atoms, and its marks are the means around their 10% and 90% points. Its count includes its share of the bonds, so a formally empty shell has one too.", "Energies are from the Fermi level, and states are counted down to −12 eV, or −17 for Y 4d and Se 4p. A shell may have gaps between its marks, so its centre is a mean and needn't be a level. Weight in a distant band can pull a mark far out, and the centre too.", "Densities of states are of both spins, and are converged to about 5%, except beside narrow peaks and in dips. Those at the Fermi level are averaged over about 0.1 eV, so beside a steep edge they take in its tail.", "The rest of the states lies in shells that aren't named, such as most elements' outer s, or in no orbital, as between the atoms. Most metals' empty p shells aren't projected on, so their neighbours' counts and shares take in part of that weight.", "The d shell of Y is wide enough to take in part of the neighbours' states, so its weight in the filled states and at the Fermi level can be too high.", "These states are calculated without spin–orbit coupling, which would split Se 4p."], "structure": {"cell": {"a": 4.023, "b": 13.213, "c": 20.779}, "sites": [["Ag", "4c", 0, 0.1646, 0.25], ["Y", "4a", 0, 0, 0], ["Y", "4c", 0, 0.8337, 0.25], ["Y", "8f", 0, 0.2721, 0.0925], ["Y", "8f", 0, 0.4459, 0.6656], ["Se", "8f", 0, 0.085, 0.6236], ["Se", "8f", 0, 0.3586, 0.5379]], "relaxed_in": "r²SCAN+rVV10", "starting_structure": "a guess, made by putting other elements into another crystal's structure, and relaxing or resizing it with learned potentials"}, "values": {"filled_shells": {"Ag 4d": {"electrons_per_atom": 9.7, "centre_eV": -5.15, "lower_mark_eV": -5.4, "upper_mark_eV": -4.9}, "Y 4d": {"electrons_per_atom": 2.1, "centre_eV": -2.82, "lower_mark_eV": null, "upper_mark_eV": -0.3}, "Se 4p": {"electrons_per_atom": 4.6, "centre_eV": -5.1, "lower_mark_eV": -6.2, "upper_mark_eV": -4.1}}, "states_at_the_fermi_level_per_eV_per_atom": 0.55, "mean_states_per_eV_per_atom_in_ranges_from_the_fermi_level": {"−1.5 to 0 eV": 0.53, "−0.3 to 0 eV": 0.47, "0 to 0.3 eV": 0.63, "0 to 1.5 eV": 0.66}, "shares_at_the_fermi_level_percent": {"Y 4d": 83, "Se 4p": 5, "Ag 4d": 1, "the rest": 10}, "states_at_the_fermi_level_per_eV_per_atom_of_its_element": {"Ag 4d": 0.084, "Y 4d": 0.83, "Se 4p": 0.08}}, "ground_state": {"method": "r²SCAN+rVV10", "program": "our DFT code", "energy_above_hull_meV_per_atom": 0, "magnetic_order": "none"}, "notes_on_the_results": {"notes": ["Part of Y 4d lies far down, among the s bands, which pull its lower mark down to −8.7 eV, so that isn't given as a value.", "Within 1.5 eV of the Fermi level the density of states, per eV and atom and averaged over about 0.1 eV, is highest (0.78) at −1.10 eV. Within 1.5 eV of the Fermi level it is lowest (0.19) at the lower end of that range."]}, "run_times": {"this_property": ["Our DFT code, r²SCAN+rVV10 single point with density of states (22 atoms, 243 k-points, 1,156-point k-mesh for the density of states): 4.3 min on 16 vCPUs (Intel Xeon)."]}}